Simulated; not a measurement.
{"formula": "BaNi5Sb2", "space_group": "Immm", "property": "plasma frequency and Fermi velocity", "method": {"name": "r²SCAN", "program": "The DFT code and BoltzTraP2 26.3.1", "known_error": "In our tests on 28 metals, its plasma frequencies missed the measured ones by 13% in the median and were mostly too high, most of all in the magnets Fe and FeSn, at 1.7 and 2.6 times the measured."}, "notes": ["BoltzTraP2 interpolated the bands from 1794 irreducible k-points. The sums over the Fermi surface are at 300 K, without spin–orbit coupling. The plasma frequency is Drude's, unscreened. All electrons are taken to have one mean free path λ, which isn't calculated. Correlations that make electrons heavier are left out."], "structure": {"cell": {"a": 4.063, "b": 6.686, "c": 10.237}, "sites": [["Ba", "2a", 0, 0, 0], ["Ni", "2d", 0.5, 0, 0.5], ["Ni", "8l", 0, 0.1751, 0.3759], ["Sb", "4j", 0.5, 0, 0.2611]], "relaxed_in": "r²SCAN", "starting_structure": "a guess, made by putting other elements into a known structure and scaling its cell"}, "values": {"plasma_frequency_eV": 2.98, "rms_fermi_velocity_1e5_m_per_s": 2.64, "resistivity_times_mean_free_path_1e-16_ohm_m2": 15.9, "lowest_plasma_frequency_eV": 2.3, "highest_plasma_frequency_eV": 3.79, "resistivity_times_mean_free_path_along_best_axis_1e-16_ohm_m2": 9.66, "resistivity_times_mean_free_path_along_worst_axis_1e-16_ohm_m2": 26.3}, "ground_state": {"method": "r²SCAN", "program": "dft", "energy_above_hull_meV_per_atom": 237, "magnetic_order": "none"}, "notes_on_the_results": {"notes": ["The plasma frequency is 3.79 eV along a, 2.63 along b and 2.30 along c, with a root mean square of 2.98. On their own k-mesh, these sums have 0.84 states per eV and atom at the Fermi level.", "The resistivity times λ is 9.66 × 10⁻¹⁶ Ω m² along a, 21.4 along b and 26.3 along c, with a harmonic mean of 15.9."]}, "run_times": {"this_property": ["r²SCAN single point with band energies (8 atoms, 320 k-points, bands at 98 k-points): 20 s on 4 vCPUs (AMD EPYC).", "r²SCAN single point with band energies, 7 runs (8 atoms, 320 k-points): from 10 s (bands at 250 k-points) to 22 s (bands at 897 k-points) on 16 vCPUs (AMD EPYC), summing to 1.9 min.", "BoltzTraP2, band interpolation and Boltzmann transport, 4 runs (8 atoms, 7 bands): from 3 s (98 irreducible k-points) to 17 s (1,794 irreducible k-points) on 4 vCPUs (AMD EPYC), summing to 28 s.", "Together these used 34 vCPU-minutes."]}}